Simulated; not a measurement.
{"property": "segregation of a dopant, solute or vacancy to a planar fault", "host": "GaN", "host_structure": "zinc-blende", "fault": "intrinsic stacking fault on (1 1 1)", "guest": "S on a site of N, at a charge of +1", "series": ["Guests on sites of N at the intrinsic stacking fault on (1 1 1) in zinc-blende GaN"], "definition": "A segregation energy is that of the cell with the guest at a site, less that with it at the reference, 10.1 Å from the fault's middle. A negative one means that the fault binds the guest. The cell has a uniform background of opposite charge, and no free carriers. The record is for this charge alone, which needn't be the stable one. The fault is polar: in r²SCAN an electron's potential energy steps by +0.177 eV across it, as the height rises towards the cation face. So a positive guest lies 0.177 eV higher anywhere below the fault, until free carriers screen the step. Its energies are shifted to count from the crystal on the other side, with the repeated cell's own field taken out. Every method takes r²SCAN's step, so they agree more than they otherwise would.", "method": "r²SCAN, with plane waves and PAW, in a fixed periodic cell of 192 sites, in which the faults lie 21 Å apart and the guest 11.0 Å from its images. The learned potential PET-MAD, which knows no charge, relaxed 24 starts, with the guest or its neighbours pushed off each site. r²SCAN relaxed every atom, from each ideal site, shaken and without symmetry. The plane waves faded out smoothly about a cutoff of 510 eV, with Gaussian smearing of 0.01 eV, and energies are taken to zero width. The k-mesh was 2×2×1, shifted off Γ. The DFT code's search for lower electronic states ran on each final structure, and included magnetic ones. HSE06 and PBEsol repeated the main sites as single points on r²SCAN's structures, at 480 and 480 eV. The structures were scaled by 1.000 for PBEsol, which brings the pure host to that functional's own volume. There is no spin–orbit coupling, and no vibration or temperature. Neighbours are listed out to 2.38 Å, or to 1.22 times the nearest one's distance if that is more.", "known_errors": "No segregation energy has been checked against a measurement. Wider or longer cells moved ten guests' energies by 0.003 eV (3%) on average, and at most by 0.019. A search with about three times the starts, and harder shakes, changed one of 32 cases drawn at random by over 0.01 eV: an interstitial H, by 0.08. None of those guests had a lone pair.", "segregation_energy_on_the_site_nearest_the_fault's_middle_eV": {"r2SCAN": 0.164, "HSE06": 0.181, "PBEsol": 0.147}, "agreement": "The methods agree on the sign. They span 0.034, or 21% of their mean size.", "lowest_site_near_the_fault": {"height_ang": 4.87, "segregation_energy_eV": {"r2SCAN": -0.025, "HSE06": -0.034, "PBEsol": -0.02}}, "sites": [{"height_ang": -0.32, "segregation_energy_eV": {"r2SCAN": 0.164, "HSE06": 0.181, "PBEsol": 0.147}, "r2SCAN": {"without_the_guest": {"stacking": "hexagonal", "neighbours_ang": "4 Ga at 1.947", "bader_charge_e": -1.67}, "neighbours_ang": "3 Ga at 2.251, 1 Ga at 2.256", "move_off_the_site_ang": 0.02, "bader_charge_e": -1.06, "gap_on_a_mesh_that_misses_the_band_edges_eV": 3.01}}, {"height_ang": 2.27, "segregation_energy_eV": {"r2SCAN": 0.035, "HSE06": 0.04, "PBEsol": 0.031}, "r2SCAN": {"without_the_guest": {"stacking": "hexagonal", "neighbours_ang": "4 Ga at 1.946", "bader_charge_e": -1.66}, "neighbours_ang": "3 Ga at 2.248, 1 Ga at 2.269", "move_off_the_site_ang": 0.01, "bader_charge_e": -1.05, "gap_on_a_mesh_that_misses_the_band_edges_eV": 3.04}}, {"height_ang": -2.92, "segregation_energy_eV": {"r2SCAN": 0.195}, "r2SCAN": {"without_the_guest": {"stacking": "cubic", "neighbours_ang": "4 Ga at 1.948", "bader_charge_e": -1.66}, "neighbours_ang": "4 Ga at 2.252", "move_off_the_site_ang": 0.02, "bader_charge_e": -1.05, "gap_on_a_mesh_that_misses_the_band_edges_eV": 2.94}}, {"height_ang": 4.87, "segregation_energy_eV": {"r2SCAN": -0.025, "HSE06": -0.034, "PBEsol": -0.02}, "r2SCAN": {"without_the_guest": {"stacking": "cubic", "neighbours_ang": "4 Ga at 1.948", "bader_charge_e": -1.66}, "neighbours_ang": "3 Ga at 2.249, 1 Ga at 2.268", "move_off_the_site_ang": 0.02, "bader_charge_e": -1.04, "gap_on_a_mesh_that_misses_the_band_edges_eV": 3.02}}, {"height_ang": -8.11, "segregation_energy_eV": {"r2SCAN": 0.178}, "r2SCAN": {"without_the_guest": {"stacking": "cubic", "neighbours_ang": "4 Ga at 1.948", "bader_charge_e": -1.66}, "neighbours_ang": "3 Ga at 2.249, 1 Ga at 2.258", "move_off_the_site_ang": 0.01, "bader_charge_e": -1.04, "gap_on_a_mesh_that_misses_the_band_edges_eV": 2.88}}, {"height_ang": 10.06, "role": "the reference", "stands_at_eV": 0.0, "r2SCAN": {"without_the_guest": {"stacking": "cubic", "neighbours_ang": "4 Ga at 1.948", "bader_charge_e": -1.66}, "neighbours_ang": "3 Ga at 2.249, 1 Ga at 2.259", "move_off_the_site_ang": 0.01, "bader_charge_e": -1.04, "gap_on_a_mesh_that_misses_the_band_edges_eV": 2.9}}], "clean_fault_r2SCAN": {"energy_mJ_per_m2": -52.3, "expansion_along_the_normal_ang": -0.007, "volume_for_each_site_ang3": 11.38}, "perfect_crystal_r2SCAN": {"space_group": "F-43m (216)", "unstrained_cell_to_which_the_indices_refer": {"a_ang": 4.499, "b_ang": 4.499, "c_ang": 4.499, "alpha": 90.0, "beta": 90.0, "gamma": 90.0}, "bulk_modulus_at_fixed_shape_and_sites_GPa": 196, "unstrained_gap_eV": 2.18}, "structures_r2SCAN": {"about": "The atoms are those nearest the guest, in Å from it, with z along the fault's normal.", "cell_ang": [[9.543, -5.51, 0.0], [0.0, 11.019, 0.0], [0.0, 0.0, 20.771]], "at_a_height_of_-0.32_ang": ["S 0.000 0.000 0.000", "Ga 1.832 1.058 0.770", "Ga 0.000 -2.116 0.770", "Ga -1.832 1.058 0.770", "Ga 0.000 0.000 -2.256", "N 1.621 2.797 0.014", "N 3.233 0.005 0.014", "N -1.612 -2.803 0.014", "N 1.612 -2.803 0.014", "N -3.233 0.005 0.014", "N -1.621 2.797 0.014", "N 1.620 0.935 -2.641", "N 0.000 -1.871 -2.641", "N -1.620 0.935 -2.641", "N 1.618 0.934 2.661", "N 0.000 -1.868 2.661", "N -1.618 0.934 2.661", "Ga 0.000 0.000 3.256"], "at_the_reference": ["S 0.000 0.000 0.000", "Ga 1.832 -1.058 0.760", "Ga -1.833 -1.058 0.761", "Ga 0.000 2.116 0.761", "Ga 0.000 0.000 -2.259", "N 1.615 2.802 0.005", "N 3.234 -0.002 0.005", "N -1.619 -2.799 0.005", "N 1.619 -2.799 0.005", "N -3.234 -0.002 0.005", "N -1.615 2.802 0.005", "N 1.620 0.936 -2.643", "N 0.000 -1.871 -2.643", "N -1.620 0.936 -2.643", "N -1.619 -0.935 2.656", "N 0.000 1.869 2.656", "N 1.619 -0.935 2.656"]}, "run_times": ["r²SCAN relaxation of the perfect crystal, in the DFT code (2 atoms): 8 s on 8 vCPUs (AMD EPYC).", "r²SCAN relaxation of a fault, with single points of it and of the perfect crystal, in the DFT code, 2 runs (16 to 34 atoms): 32 to 112 s each on 16 vCPUs (AMD EPYC).", "a search of a guest's sites and forms on the learned potential PET-MAD (192 atoms): 92 s on 16 vCPUs (Intel Xeon).", "r²SCAN runs of the wide cell without a guest, in the DFT code, 2 runs (192 atoms): 21 to 72 s each on 16 vCPUs (AMD EPYC).", "r²SCAN relaxation and single point of a guest at one site, in the DFT code, 6 runs (192 atoms): 203 to 844 s each on 16 vCPUs (AMD EPYC, Intel Xeon).", "HSE06 single points on r²SCAN's structures, in the DFT code (192 atoms): 69 s on one H100.", "PBEsol search for the perfect crystal's volume, in the DFT code (2 atoms): 4 s on 8 vCPUs (AMD EPYC).", "PBEsol single points on r²SCAN's structures, in the DFT code, 4 runs (192 atoms): 101 to 193 s each on 16 vCPUs (AMD EPYC, Intel Xeon)."]}